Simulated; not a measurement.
{"formula": "AuTa2F12", "space_group": "P-1", "property": "phonon spectrum", "method": {"name": "harmonic phonons by finite displacements in r²SCAN+rVV10", "program": "The DFT code for the forces and phonopy 4.13 for the interpolation, with our own scripts for the force constants and sums", "known_error": "In our tests of r²SCAN on magnetic insulators, mostly with a U, the highest optical frequency at Γ, without any longitudinal shift, was typically 1% from the measured one and at worst 35% (17 crystals), and the entropy, which lacks the spins' part, up to 22% too low (4)."}, "notes": ["The force constants are from frozen waves at 8 distinct wavevectors, on a superlattice that is at least 9 Å across.", "The LO–TO splitting is from Born charges and ε∞ found by perturbation theory with PBEsol+U, on the crystal as relaxed in PBEsol+U, with a U of 2.5 eV on Au, so the longitudinal modes and the highest frequency are less sure than the rest.", "The optical frequencies at Γ are without the shift of the longitudinal modes.", "The sums over the modes are given whether or not the crystal survives to each temperature, and leave out anharmonicity, thermal expansion and the spins' part.", "An instability between the calculated wavevectors could be missed, as could a weak one to a uniform strain.", "The Debye temperature is that of a Debye spectrum with the same mean frequency, and can lie far from the usual one, which rests on the sound waves.", "The dispersion's lines are in the reciprocal axes of the conventional cell, and run from Γ up to the wave that doubles the primitive cell. A point with * is interpolated, which is least sure for the lowest branches, and can make a real mode imaginary. At ζ = 0 the longitudinal modes have their shift for that direction. On a superlattice under 10 Å across, a low mode with * can be off by half or more, as one was in our test of HfVGe. Here the interpolation may well make the lowest modes too soft.", "Wavevectors q are in the reciprocal axes of the conventional cell.", "The values leave out spin–orbit coupling.", "The remaining notes are on the crystal's structure and ground state.", "Without a U, the gap in r²SCAN+rVV10 of a compound with moments on an open d shell can be several times too narrow.", "With spin–orbit coupling a gap in r²SCAN+rVV10 is usually too narrow, so it needn't be nearer the real one than the gap without.", "r²SCAN+rVV10 can choose the wrong magnetic order, or give one to a crystal that really has none."], "caution": "Some of these results are doubtful; see the notes after them.", "structure": {"cell": {"a": 4.973, "b": 5.268, "c": 8.708, "alpha": 78.97, "beta": 89.99, "gamma": 72.15}, "sites": [["Au", "1a", 0, 0, 0], ["Ta", "2i", 0.2435, 0.5437, 0.7199], ["F", "2i", 0.1289, 0.2311, 0.2755], ["F", "2i", 0.1563, 0.2929, 0.6229], ["F", "2i", 0.179, 0.3136, 0.9226], ["F", "2i", 0.3284, 0.754, 0.5438], ["F", "2i", 0.3141, 0.7672, 0.8703], ["F", "2i", 0.372, 0.6558, 0.2253]], "relaxed_in": "r²SCAN+rVV10", "starting_structure": "a guess, made by putting other elements into another crystal's structure, and relaxing or resizing it with learned potentials"}, "values": {"has_imaginary_modes": false, "highest_frequency_cm-1": 738, "optical_frequencies_at_gamma_cm-1": [54, 59, 66, 73, 80, 87, 96, 104, 109, 114, 128, 142, 151, 161, 161, 162, 178, 188, 193, 203, 218, 235, 235, 249, 274, 280, 298, 316, 338, 365, 403, 451, 504, 536, 599, 611, 649, 663, 673, 677, 723, 730], "highest_longitudinal_frequency_at_gamma_cm-1": 737, "frequencies_at_zone_boundary_cm-1": {"q = (0, 0, 1/2)": [20, 25, 37, 40, 43, 55, 80, 91, 94, 98, 104, 105, 115, 122, 141, 147, 159, 164, 170, 188, 191, 204, 210, 227, 235, 238, 250, 275, 281, 298, 322, 338, 365, 404, 452, 536, 545, 610, 611, 662, 664, 672, 685, 730, 738], "q = (1/2, 0, 1/2)": [25, 35, 44, 45, 57, 70, 72, 82, 85, 90, 93, 100, 126, 129, 137, 146, 168, 169, 183, 185, 193, 198, 206, 218, 224, 239, 259, 266, 270, 293, 316, 332, 374, 406, 449, 503, 549, 633, 637, 652, 657, 675, 690, 726, 726], "q = (0, 1/2, 0)": [27, 44, 44, 50, 56, 66, 69, 82, 93, 104, 104, 107, 116, 116, 137, 144, 153, 156, 177, 186, 197, 204, 216, 222, 228, 238, 247, 269, 282, 284, 330, 336, 370, 452, 456, 505, 529, 610, 627, 646, 660, 678, 713, 724, 724], "q = (1/2, 0, 0)": [28, 40, 50, 54, 60, 63, 67, 73, 84, 87, 96, 104, 118, 131, 137, 156, 157, 170, 185, 188, 191, 201, 206, 219, 225, 246, 248, 266, 270, 294, 315, 332, 374, 407, 448, 502, 553, 623, 648, 652, 657, 677, 688, 724, 724], "q = (0, 1/2, 1/2)": [33, 40, 42, 46, 61, 67, 74, 84, 87, 93, 104, 110, 124, 130, 132, 140, 153, 156, 177, 184, 199, 215, 215, 220, 231, 234, 236, 276, 280, 285, 329, 337, 370, 454, 468, 493, 530, 610, 629, 645, 662, 680, 707, 721, 725], "q = (1/2, 1/2, 0)": [40, 47, 53, 55, 59, 66, 72, 73, 84, 96, 101, 104, 117, 127, 136, 151, 161, 168, 175, 177, 200, 208, 213, 228, 232, 234, 248, 268, 270, 291, 324, 332, 370, 451, 458, 495, 536, 614, 620, 655, 655, 694, 695, 721, 723], "q = (1/2, 1/2, 1/2)": [40, 49, 55, 57, 62, 68, 68, 78, 80, 94, 102, 109, 114, 125, 132, 151, 161, 168, 177, 178, 198, 206, 215, 224, 235, 243, 244, 256, 276, 294, 323, 332, 370, 450, 456, 498, 534, 612, 620, 652, 659, 692, 695, 722, 722]}, "dispersion_cm-1": {"(ζ, 0, 0)": {"ζ = 0": [0, 0, 0, 54, 59, 68, 73, 82, 88, 96, 104, 109, 114, 128, 142, 151, 161, 161, 167, 178, 188, 200, 203, 219, 235, 239, 249, 275, 280, 298, 317, 338, 371, 403, 451, 513, 536, 611, 644, 663, 668, 673, 691, 723, 730], "ζ = 1/4*": [9, 26, 36, 57, 63, 64, 71, 76, 85, 92, 95, 110, 121, 127, 143, 152, 157, 167, 177, 181, 193, 199, 203, 213, 232, 243, 250, 271, 276, 296, 315, 336, 373, 405, 450, 505, 548, 618, 645, 656, 664, 673, 691, 724, 727], "ζ = 1/2": [28, 40, 50, 54, 60, 63, 67, 73, 84, 87, 96, 104, 118, 131, 137, 156, 157, 170, 185, 188, 191, 201, 206, 219, 225, 246, 248, 266, 270, 294, 315, 332, 374, 407, 448, 502, 553, 623, 648, 652, 657, 677, 688, 724, 724]}, "(0, ζ, 0)": {"ζ = 0": [0, 0, 0, 54, 59, 66, 73, 82, 87, 96, 104, 110, 114, 128, 143, 151, 161, 162, 165, 178, 191, 203, 214, 219, 235, 239, 249, 275, 280, 298, 316, 338, 365, 403, 495, 513, 536, 611, 618, 654, 663, 673, 712, 725, 730], "ζ = 1/4*": [18, 25, 38, 52, 55, 63, 66, 87, 89, 97, 103, 109, 117, 126, 139, 149, 154, 161, 172, 186, 190, 205, 216, 218, 233, 236, 248, 272, 281, 290, 324, 337, 368, 419, 485, 507, 534, 609, 623, 650, 662, 674, 713, 723, 728], "ζ = 1/2": [27, 44, 44, 50, 56, 66, 69, 82, 93, 104, 104, 107, 116, 116, 137, 144, 153, 156, 177, 186, 197, 204, 216, 222, 228, 238, 247, 269, 282, 284, 330, 336, 370, 452, 456, 505, 529, 610, 627, 646, 660, 678, 713, 724, 724]}, "(0, 0, ζ)": {"ζ = 0": [0, 0, 0, 54, 59, 67, 73, 80, 88, 96, 104, 109, 114, 128, 145, 151, 161, 161, 163, 178, 192, 203, 213, 230, 235, 238, 249, 274, 280, 298, 320, 338, 365, 403, 452, 536, 546, 610, 611, 663, 664, 673, 683, 730, 737], "ζ = 1/4*": [12, 15, 23, 47, 52, 63, 76, 86, 91, 97, 103, 111, 112, 126, 141, 151, 159, 162, 168, 182, 192, 204, 211, 229, 234, 238, 249, 274, 280, 298, 321, 338, 365, 403, 452, 536, 545, 610, 611, 662, 664, 672, 684, 730, 737], "ζ = 1/2": [20, 25, 37, 40, 43, 55, 80, 91, 94, 98, 104, 105, 115, 122, 141, 147, 159, 164, 170, 188, 191, 204, 210, 227, 235, 238, 250, 275, 281, 298, 322, 338, 365, 404, 452, 536, 545, 610, 611, 662, 664, 672, 685, 730, 738]}}, "density_of_states": {"bin_width_cm-1": 40, "percent_of_modes": [4, 12, 12, 9, 10, 10, 7, 4, 3, 2, 2, 3, 2, 2, 0, 4, 6, 3, 4]}, "mean_frequency_cm-1": 284, "mean_frequency_by_element_cm-1": {"Au": 107, "Ta": 173, "F": 317}, "debye_temperature_of_the_mean_frequency_K": 544, "widest_gap_cm-1": 35, "branch_groups": [{"branches": 30, "range_cm-1": [0, 299], "kinetic_energy_percent": {"F": 74, "Ta": 17}}, {"branches": 2, "range_cm-1": [314, 339], "kinetic_energy_percent": {"F": 93}}, {"branches": 1, "range_cm-1": [365, 374], "kinetic_energy_percent": {"F": 90}}, {"branches": 4, "range_cm-1": [403, 564], "kinetic_energy_percent": {"F": 96}}, {"branches": 8, "range_cm-1": [599, 738], "kinetic_energy_percent": {"F": 91}}], "zero_point_energy_meV_per_atom": 52.7, "vibrational_free_energy_meV_per_atom": {"50 K": 52, "100 K": 48, "200 K": 32, "298 K": 6, "600 K": -109, "1000 K": -319}, "vibrational_entropy_J_per_K_mol_atoms": {"50 K": 4.3, "100 K": 10.5, "200 K": 20.8, "298 K": 28.4, "600 K": 44.0, "1000 K": 56.3}, "isochoric_heat_capacity_J_per_K_mol_atoms": {"50 K": 6.3, "100 K": 11.8, "200 K": 17.6, "298 K": 20.5, "600 K": 23.6, "1000 K": 24.4}, "isochoric_specific_heat_at_298_K_J_per_g_K": 0.391, "mean_on_site_force_constant_N_per_m": {"Au": 230, "Ta": 737, "F": 164}, "rms_displacement_along_one_axis_at_298_K_Å": null, "rms_displacement_along_one_axis_at_0_K_Å": null, "rms_displacement_by_axis_at_298_K_Å": null}, "ground_state": {"method": "r²SCAN+rVV10", "program": "dft", "energy_above_hull_meV_per_atom": 19, "magnetic_order": "ferromagnetic", "kind_of_order_is_decided_in_this_method": false}, "notes_on_the_results": {"notes": ["No mode is imaginary at the wavevectors that were calculated. Between them the interpolation dips to 19i cm⁻¹ in a few modes, which is probably its own error. Calculated directly at q = (1/5, 1/5, 0), where it gave 18i, the lowest mode is 20 cm⁻¹. The interpolation dips at q = (3/8, 1/8, 1/4) too, where there is no direct result.", "The zone's boundary is listed only where a wave doubles the cell. The softest mode there has 42% of its kinetic energy on Ta, 30% on Au and 27% on F, and moves the atoms mostly along b.", "The displacements are unsettled and may be far off, and the sums at 50 to 200 K are less sure than the rest, since they rest on the longest waves, which the interpolation makes too soft.", "The forces are those of its calculated ferromagnetic order at 0 K.", "The remaining notes are on the crystal's structure and ground state.", "The magnetic order is undecided, since the lowest states are too close to rank with confidence."]}, "run_times": {"this_property": ["r²SCAN+rVV10 single point, 241 runs (spin-polarised): from 10 s (15 atoms, 144 k-points) to 3.6 min (75 atoms, 24 k-points) on 16 vCPUs, summing to 3.7 h.", "PBEsol+U single point, 4 runs (15 atoms, spin-polarised): from 13 s (24 k-points, light settings) to 23 s (48 k-points) on 4 vCPUs (Intel Xeon), summing to 67 s.", "PBEsol+U search for the lowest filling of the orbitals, 2 runs (15 atoms, spin-polarised, light settings): 9 s (12 k-points) and 12 s (18 k-points) on 4 vCPUs (Intel Xeon).", "PBEsol+U relaxation, 3 runs (15 atoms, spin-polarised): from 9 s (40 k-points, 2 steps) to 65 s (168 k-points, 2 steps) on 16 vCPUs (Intel Xeon), summing to 1.9 min.", "PBEsol+U single point with band energies, 2 runs (15 atoms, 168 k-points, spin-polarised): 25 s (bands at 146 k-points) and 32 s (bands at 36 k-points) on 16 vCPUs (Intel Xeon).", "PBEsol+U DFPT permittivity and Born charges with their ground state (15 atoms, 75 k-points, further k-points of its own for the field's response, spin-polarised): 71 s on 16 vCPUs (Intel Xeon).", "phonopy, phonon spectrum and thermal properties from given force constants (15 atoms): 22 s on 4 vCPUs (Intel Xeon).", "phonopy, phonon density of states from given force constants (15 atoms): 8 s on 4 vCPUs (Intel Xeon).", "phonopy, phonon dispersion from given force constants (15 atoms): 1 s on 4 vCPUs (Intel Xeon).", "Together these used 61 vCPU-hours."]}}